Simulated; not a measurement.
{"formula": "K4Os2OCl10", "space_group": "I4/mmm", "property": "orbital make-up of the electronic states", "method": {"name": "r²SCAN+rVV10, with Löwdin's projections of the states", "program": "our DFT code", "known_error": "In our tests on 61 crystals, our DFT code and VASP agreed within 0.05 eV on a centre and 1 point on a share nine times in ten, but another choice of orbitals often changes a share by 10 to 60% of itself, and typically moves a centre by 0.1 eV, or by 0.3 for an early metal's d and 0.7 for a metal's p."}, "notes": ["Our DFT code projects the states on free atoms' orbitals, made orthogonal by Löwdin's method, and our own script averages over energy, so counts and shares are approximate.", "A shell's centre is the mean energy of the middle 80% of its filled states, over all its element's atoms, and its marks are the means around their 10% and 90% points. Its count includes its share of the bonds, so a formally empty shell has one too.", "What a shell has below the lowest energy that is counted, as in the 2s bands of N, O and F, is left out, so its count can be short.", "Energies are from the valence-band top, and states are counted down to −12 eV, or −17 for K 3p. A shell may have gaps between its marks, so its centre is a mean and needn't be a level. Weight in a distant band can pull a mark far out, and the centre too.", "The shares of the highest filled and the lowest empty state are means over any states that are degenerate with them. Those within 0.3 eV can differ, since a flatter band nearby can outweigh that state.", "The rest of the states lies in shells that aren't named, such as most elements' outer s, or in no orbital, as between the atoms. Most metals' empty p shells aren't projected on, so their neighbours' counts and shares take in part of that weight.", "These states are calculated without spin–orbit coupling, which would split Os 5d.", "The remaining notes are on the crystal's structure and ground state.", "With spin–orbit coupling a gap in r²SCAN+rVV10 is usually too narrow, so it needn't be nearer the real one than the gap without."], "caution": "The crystal's structure or ground state is in some doubt; see the notes after the results.", "values": {"filled_shells": {"K 3p": {"electrons_per_atom": 6.0, "centre_eV": -12.81, "lower_mark_eV": -12.9, "upper_mark_eV": -12.7}, "Os 5d": {"electrons_per_atom": 6.0, "centre_eV": -2.96, "lower_mark_eV": -6.7, "upper_mark_eV": -0.2}, "O 2p": {"electrons_per_atom": 4.6, "centre_eV": -6.9, "lower_mark_eV": -9.0, "upper_mark_eV": -3.4}, "Cl 3p": {"electrons_per_atom": 5.5, "centre_eV": -3.05, "lower_mark_eV": -4.9, "upper_mark_eV": -1.6}}, "shares_within_0.3_eV_of_the_valence_band_top_percent": {"Os 5d": 64, "Cl 3p": 34, "the rest": 2}, "shares_within_0.3_eV_of_the_conduction_band_bottom_percent": {"Os 5d": 63, "O 2p": 21, "Cl 3p": 13, "the rest": 3}, "shares_of_the_highest_filled_state_percent": {"Os 5d": 62, "Cl 3p": 38, "the rest": 1}, "shares_of_the_lowest_empty_state_percent": {"Os 5d": 64, "O 2p": 23, "Cl 3p": 10, "the rest": 4}}, "structure": {"cell": {"a": 7.061, "c": 16.916}, "sites": [["K", "4c", 0, 0.5, 0], ["K", "4d", 0, 0.5, 0.25], ["Os", "4e", 0, 0, 0.1063], ["O", "2a", 0, 0, 0], ["Cl", "4e", 0, 0, 0.2439], ["Cl", "16m", 0.238, 0.238, 0.114]], "relaxed_in": "r²SCAN+rVV10", "starting_structure": "a guess, made by putting other elements into another crystal's structure, and relaxing or resizing it with learned potentials"}, "ground_state": {"method": "r²SCAN+rVV10", "program": "our DFT code", "energy_above_hull_meV_per_atom": 0, "magnetic_order": "none"}, "notes_on_the_results": {"notes": ["The highest energy at which K 3p holds most of the states is −12.63 eV, and the next band begins 3.60 eV above that.", "The remaining notes are on the crystal's structure and ground state.", "At its size, the gap in r²SCAN+rVV10 is typically 20 to 40% too narrow, by our tests, and can be under half the real one."]}, "run_times": {"this_property": ["Our DFT code, r²SCAN+rVV10 single point with density of states (17 atoms, 5×5×5 k-mesh, 9×9×9 k-mesh for the density of states): 35 s on 16 vCPUs (Intel Xeon)."]}}